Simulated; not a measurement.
{"formula": "GaSAt", "space_group": "P2_1/c", "property": "orbital make-up of the electronic states", "method": {"name": "r²SCAN+rVV10, with Löwdin's projections of the states", "program": "our DFT code", "known_error": "In our tests on 61 crystals, our DFT code and VASP agreed within 0.05 eV on a centre and 1 point on a share nine times in ten, but another choice of orbitals often changes a share by 10 to 60% of itself, and typically moves a centre by 0.1 eV, or by 0.3 for an early metal's d and 0.7 for a metal's p."}, "notes": ["Our DFT code projects the states on free atoms' orbitals, made orthogonal by Löwdin's method, and our own script averages over energy, so counts and shares are approximate.", "A shell's centre is the mean energy of the middle 80% of its filled states, over all its element's atoms, and its marks are the means around their 10% and 90% points. Its count includes its share of the bonds, so a formally empty shell has one too.", "Energies are from the valence-band top, and states are counted down to −17 eV. A shell may have gaps between its marks, so its centre is a mean and needn't be a level. Weight in a distant band can pull a mark far out, and the centre too.", "The shares of the highest filled and the lowest empty state are means over any states that are degenerate with them. Those within 0.3 eV can differ, since a flatter band nearby can outweigh that state.", "The rest of the states lies in shells that aren't named, such as most elements' outer s, or in no orbital, as between the atoms.", "These states are calculated without spin–orbit coupling, which would split At 6p.", "The remaining notes are on the crystal's structure and ground state.", "Nearly all the compounds of At from which the hull is built are copies of like elements' compounds, so a missing competing phase is likelier than usual.", "Spin–orbit coupling, left out unless a result names it, is strong in At. In our r²SCAN tests it raised four astatides' formation energies by 0.2 eV per At atom, lowered KAtF₄'s by as much, and narrowed the astatides' gaps by up to 0.9 eV.", "The gap in r²SCAN+rVV10 is typically 20 to 30% too narrow, by our tests.", "With spin–orbit coupling a gap in r²SCAN+rVV10 is usually too narrow, so it needn't be nearer the real one than the gap without."], "structure": {"cell": {"a": 8.004, "b": 6.658, "c": 7.179, "beta": 109.52}, "sites": [["Ga", "4e", 0.0574, 0.196, 0.1394], ["S", "4e", 0.1118, 0.649, 0.6948], ["At", "4e", 0.353, 0.1078, 0.6999]], "relaxed_in": "r²SCAN+rVV10", "starting_structure": "a guess, made by putting other elements into another crystal's structure, with its cell estimated from like compounds, by learned potentials and a fit to DFT's volumes"}, "values": {"filled_shells": {"Ga 4s": {"electrons_per_atom": 1.0, "centre_eV": -7.45, "lower_mark_eV": -14.2, "upper_mark_eV": -4.1}, "Ga 4p": {"electrons_per_atom": 1.7, "centre_eV": null, "lower_mark_eV": null, "upper_mark_eV": -1.9}, "S 3p": {"electrons_per_atom": 4.5, "centre_eV": -3.54, "lower_mark_eV": -6.7, "upper_mark_eV": -1.6}, "At 6p": {"electrons_per_atom": 5.1, "centre_eV": -1.6, "lower_mark_eV": -3.8, "upper_mark_eV": -0.3}}, "shares_within_0.3_eV_of_the_valence_band_top_percent": {"At 6p": 92, "S 3p": 5, "Ga 4p": 1, "the rest": 1}, "shares_within_0.3_eV_of_the_conduction_band_bottom_percent": {"Ga 4s": 41, "S 3p": 20, "At 6p": 19, "Ga 4p": 9, "the rest": 12}, "shares_of_the_highest_filled_state_percent": {"At 6p": 96, "S 3p": 2, "Ga 4s": 1, "the rest": 1}, "shares_of_the_lowest_empty_state_percent": {"Ga 4s": 49, "At 6p": 17, "S 3p": 17, "Ga 4p": 1, "the rest": 17}}, "ground_state": {"method": "r²SCAN+rVV10", "program": "our DFT code", "energy_above_hull_meV_per_atom": 21, "magnetic_order": "none"}, "notes_on_the_results": {"notes": ["Part of Ga 4p lies far down, among the s bands, which pull its lower mark down to −14.1 eV, and can pull its centre too, which comes out at −6.21 eV, so neither is given as a value."]}, "run_times": {"this_property": ["Our DFT code, r²SCAN+rVV10 single point with density of states (12 atoms, 4×4×4 k-mesh, 576-point k-mesh for the density of states): 80 s on 16 vCPUs (Intel Xeon)."]}}